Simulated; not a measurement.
{"title": "Ordered monolayers of R–PO(OH)₂ (R = butyl) on bare GaN(10-10)", "method": "Plane-wave PAW DFT in VASP 6.6.1, at 0 K with no vibrations. rev-vdW-DF2 relaxed the structures, and r²SCAN+rVV10, optB88-vdW and BEEF-vdW are single points on those. The three vdW-DFs use VASP's recommended PAW datasets at 500 eV, and r²SCAN+rVV10 harder ones at 600 eV. The single points have real-space projectors, a dipole correction and on a metal a finer mesh of k-points than the relaxations. Smearing is Gaussian, of 0.15 eV on a metal and otherwise 0.03, and energies are extrapolated to none. At each density, rigid molecules with extended chains were packed from random starts, the learned potential PET-MAD-S with D3 relaxed and varied the best of those, and DFT relaxed the lowest few. The free molecule is the lowest of up to four conformers, with its chain extended. A second search on the potential began from the lowest arrangements of the heads and their protons that it had found with ethyl tails.", "known_errors": "This kind of calculation missed our marks against measured monolayers, each of which was compared at its measured density, or else at the one with the lowest energy per molecule. For 33 layers the change of work function was off by 0.5 to 0.6 eV (69 to 87%, by the functional), mostly too negative, which is about as poor as guessing one value. Only 8 of those were measured from a clean face, and there rev-vdW-DF2 was off by 0.4 eV (56%). The tilts of 22 were off by 23° (109%), mostly too large. The thicknesses of 13 were off by 18%, and the densities of 18 by 19%, both mostly too small. The energies are unchecked. A second, harder search of 55 random layers found a packing over 0.1 eV lower for 3 of them, by up to 0.3 eV (16%). It moved their changes of work function, which depend strongly on the packing, by about 0.14 eV (12%) on average, and by up to 1.6 eV. Finer k-points moved 16 layers' energies by at most 0.02 eV (0.3% on average). The layer is a perfect crystal with at most three molecules in its cell, on a flat face. So small a cell can space the heads unevenly, which overstates a layer's crowding. A real layer has disordered chains, domains and pinholes, and may rebuild the face, as thiolates do on Cu, Ag and Au by binding adatoms. The search started from the stated form of the head, with acidic protons free to move, so another form may be lower. No barrier to forming the layer, or to its falling apart, was calculated. The energies leave out the entropy that a gas loses on binding, and any solvent, so they don't by themselves say which density forms. ", "face": {"name": "bare GaN(10-10)", "made": "The slab was cut from the bulk crystal, with 4 bilayers and a bare, relaxed back. The lowest 2 are held. It keeps the lattice constants of r²SCAN+rVV10, and was relaxed again in each layer's own cell."}, "molecule": {"formula": "C₄H₁₁O₃P", "smiles": "OP(=O)(O)CCCC", "R": "butyl"}, "equation": "R–PO(OH)₂ → RPO₃H* + H*", "notation": "* marks what is on the face, and a negative energy is downhill from the clean face and the gas. The H* is on one of the face's anions. A tilt is from the face's normal, and the thickness runs from the clean face's highest atom to each molecule's highest, both other than H, and is averaged over the cell's molecules. The change of work function is that of the vacuum level over the face, against that under the slab. It leaves out band bending.", "layers": [{"molecules_per_nm²": 4.06, "area_per_molecule_Å²": 24.7, "molecules_in_the_cell": 2, "k_points": "2×3", "energy_of_the_equation_per_molecule_eV": {"rev-vdW-DF2": -4.54, "r²SCAN+rVV10": -4.89, "optB88-vdW": -4.83, "BEEF-vdW": -4.18}, "energy_per_area_in_rev-vdW-DF2_eV_per_nm²": -18.4, "change_of_work_function_eV": {"rev-vdW-DF2": 0.41, "r²SCAN+rVV10": 0.53, "optB88-vdW": 0.43, "BEEF-vdW": 0.6}, "tilt_of_each_tail_degrees": [26, 40], "thickness_Å": 7.3, "gauche_bonds_within_the_cell's_tails": 0, "each_molecule's_bonds_to_the_face_Å": ["O–Ga 1.85", "O–Ga 1.86, O–Ga 1.86"], "packings_relaxed_with_the_potential": 480, "DFT's_other_packings_above_it_eV_per_molecule": [0.05, 0.06, 0.06], "notes_on_the_results": {"doubts": ["Protons moved as it relaxed. In each cell the molecules have given 3 to the face, where by the equation they give 2. The values are of the relaxed structure."]}}, {"molecules_per_nm²": 3.04, "area_per_molecule_Å²": 32.9, "molecules_in_the_cell": 1, "k_points": "3×3", "energy_of_the_equation_per_molecule_eV": {"rev-vdW-DF2": -5.43, "r²SCAN+rVV10": -5.87, "optB88-vdW": -5.72, "BEEF-vdW": -5.05}, "energy_per_area_in_rev-vdW-DF2_eV_per_nm²": -16.5, "change_of_work_function_eV": {"rev-vdW-DF2": 0.44, "r²SCAN+rVV10": 0.57, "optB88-vdW": 0.46, "BEEF-vdW": 0.62}, "tilt_of_each_tail_degrees": [74], "thickness_Å": 5.4, "gauche_bonds_within_the_cell's_tails": 0, "each_molecule's_bonds_to_the_face_Å": ["O–Ga 1.84, O–Ga 1.86"], "packings_relaxed_with_the_potential": 229, "DFT's_other_packings_above_it_eV_per_molecule": [0.05, 0.06], "notes_on_the_results": {"doubts": ["Protons moved as it relaxed. In each cell the molecules have given 2 to the face, where by the equation they give 1. The values are of the relaxed structure."]}}, {"molecules_per_nm²": 2.43, "area_per_molecule_Å²": 41.1, "molecules_in_the_cell": 2, "k_points": "1×3", "energy_of_the_equation_per_molecule_eV": {"rev-vdW-DF2": -5.35, "r²SCAN+rVV10": -5.78, "optB88-vdW": -5.65, "BEEF-vdW": -4.96}, "energy_per_area_in_rev-vdW-DF2_eV_per_nm²": -13.0, "change_of_work_function_eV": {"rev-vdW-DF2": 0.5, "r²SCAN+rVV10": 0.62, "optB88-vdW": 0.52, "BEEF-vdW": 0.68}, "tilt_of_each_tail_degrees": [106, 69], "thickness_Å": 4.6, "gauche_bonds_within_the_cell's_tails": 0, "each_molecule's_bonds_to_the_face_Å": ["O–Ga 1.85, O–Ga 1.86", "O–Ga 1.86, O–Ga 1.87"], "packings_relaxed_with_the_potential": 479, "DFT's_other_packings_above_it_eV_per_molecule": [0.05, 0.07], "notes_on_the_results": {"doubts": ["Protons moved as it relaxed. In each cell the molecules have given 4 to the face, where by the equation they give 2. The values are of the relaxed structure."]}}], "between_the_densities": {"molecules_per_nm²_with_the_lowest_energy_per_molecule": {"rev-vdW-DF2": 3.04, "r²SCAN+rVV10": 3.04, "optB88-vdW": 3.04, "BEEF-vdW": 3.04}, "one_density_is_within_0.05_eV_of_the_lowest_in_every_method": true, "energy_of_each_added_molecule_eV": {"from 2.43 to 3.04 per nm²": {"rev-vdW-DF2": -5.7, "r²SCAN+rVV10": -6.2, "optB88-vdW": -6.0, "BEEF-vdW": -5.4}, "from 3.04 to 4.06 per nm²": {"rev-vdW-DF2": -1.9, "r²SCAN+rVV10": -2.0, "optB88-vdW": -2.2, "BEEF-vdW": -1.6}}, "note": "An added molecule's energy is a small difference between two layers, which magnifies their errors several times."}, "structure_of_one_layer": {"molecules_per_nm²": 4.06, "cell_Å": [[-8.053, 1.516, 0.0], [-0.323, -6.063, 0.0], [0.0, 0.0, 36.0]], "atoms_Å": ["Ga -1.47 -0.62 1.25 held", "N -2.65 -5.10 1.00 held", "Ga -1.55 -3.80 1.80 held", "N -2.48 -2.09 1.88 held", "Ga -0.33 -6.04 3.78 held", "N -1.26 -4.34 3.73 held", "Ga -8.21 -1.52 4.62 held", "N -1.09 -1.32 4.65 held", "Ga -6.98 -3.78 6.51", "N -7.92 -2.07 6.49", "Ga -1.56 -3.79 7.41", "N -2.49 -2.06 7.46", "Ga -8.07 1.52 9.27", "N -1.27 -4.35 9.24", "Ga -0.16 -3.07 10.18", "N -3.90 -2.83 10.17", "Ga -7.06 -3.65 1.25 held", "N -7.91 -2.07 1.00 held", "Ga -6.81 -0.77 1.80 held", "N -7.74 0.94 1.88 held", "Ga -5.59 -3.01 3.78 held", "N -6.52 -1.31 3.73 held", "Ga -5.42 -0.00 4.62 held", "N -6.68 -4.35 4.65 held", "Ga -4.19 -2.26 6.51", "N -5.12 -0.55 6.50", "Ga -6.82 -0.76 7.42", "N -7.75 0.96 7.43", "Ga -5.60 -3.02 9.27", "N -6.52 -1.32 9.27", "Ga -5.42 -0.01 10.20", "N -1.07 -1.35 10.19", "Ga -4.27 -2.13 1.25 held", "N -5.12 -0.56 1.00 held", "Ga -4.02 0.75 1.80 held", "N -5.27 -3.61 1.88 held", "Ga -2.80 -1.50 3.78 held", "N -3.73 0.21 3.73 held", "Ga -2.95 -4.55 4.62 held", "N -3.88 -2.83 4.65 held", "Ga -1.40 -0.75 6.51", "N -2.66 -5.10 6.49", "Ga -4.34 -5.30 7.44", "N -5.28 -3.59 7.43", "Ga -2.80 -1.49 9.32", "N -3.70 0.23 9.32", "Ga -2.94 -4.50 10.24", "N -6.67 -4.38 10.13", "O -6.49 0.05 13.94", "P -5.14 0.24 13.13", "O -5.17 -0.75 11.88", "O -4.90 1.65 12.68", "C -3.92 -0.52 14.22", "C -3.78 0.13 15.59", "C -2.66 -0.50 16.42", "C -2.47 0.18 17.77", "H -1.10 -1.03 11.18", "H -2.95 -0.49 13.67", "H -4.20 -1.59 14.30", "H -4.74 0.04 16.14", "H -3.60 1.21 15.47", "H -1.72 -0.46 15.84", "H -2.87 -1.58 16.56", "H -1.64 -0.27 18.34", "H -2.24 1.25 17.65", "H -3.38 0.11 18.39", "O -2.41 -4.57 12.03", "P -0.99 -4.71 12.67", "O -0.59 -6.18 12.70", "O 0.04 -3.83 11.87", "C -1.03 -3.97 14.31", "C 0.24 -4.31 15.11", "C 0.38 -3.48 16.38", "C 1.63 -3.89 17.18", "H -6.77 -4.08 11.12", "H -1.94 -4.31 14.83", "H -1.12 -2.88 14.16", "H 1.13 -4.15 14.47", "H 0.23 -5.39 15.36", "H -0.52 -3.60 17.01", "H 0.44 -2.42 16.11", "H 1.77 -3.25 18.06", "H 1.56 -4.93 17.52", "H 2.53 -3.80 16.55", "H -4.12 -2.56 11.15", "H -7.57 -5.46 13.51"]}, "run_times": ["rev-vdW-DF2 relaxation of a molecule in VASP, with the learned potential PET-MAD-S choosing the steps, 4 runs (19 atoms): 325 to 1,616 s each on 32 vCPUs (AMD EPYC).", "single points of a molecule in VASP, in rev-vdW-DF2, optB88-vdW, BEEF-vdW (19 atoms): 177 s on 32 vCPUs (Intel Xeon).", "single points of a molecule in VASP, in r²SCAN+rVV10 (19 atoms): 283 s on 32 vCPUs (AMD EPYC).", "search over packings with the learned potential PET-MAD-S and D3, 20 runs (74 to 118 atoms): 576 to 1,452 s each on 32 vCPUs (AMD EPYC, Intel Xeon).", "rev-vdW-DF2 relaxation in VASP, with the learned potential PET-MAD-S choosing the steps, 13 runs (51 to 118 atoms): 208 to 1,049 s each on 32 vCPUs (AMD EPYC, Intel Xeon).", "rev-vdW-DF2 relaxation in VASP, with the learned potential PET-MAD-S choosing the steps, 6 runs (32 to 48 atoms): 377 to 561 s each on 16 vCPUs (AMD EPYC).", "single points in VASP, in rev-vdW-DF2, optB88-vdW, BEEF-vdW, 4 runs (51 to 118 atoms): 331 to 2,331 s each on 32 vCPUs (AMD EPYC, Intel Xeon).", "single points in VASP, in r²SCAN+rVV10, 6 runs (32 to 118 atoms): 1,072 to 5,159 s each on 32 vCPUs (AMD EPYC, Intel Xeon).", "single points in VASP, in rev-vdW-DF2, with spin, 3 runs (51 to 118 atoms): 294 to 774 s each on 32 vCPUs (AMD EPYC, Intel Xeon).", "single points in VASP, in rev-vdW-DF2, optB88-vdW, BEEF-vdW, 2 runs (32 to 48 atoms): 716 to 1,157 s each on 16 vCPUs (AMD EPYC).", "search over packings with the learned potential PET-MAD-S and D3, 10 runs (45 to 51 atoms): 197 to 337 s each on 16 vCPUs (AMD EPYC, Intel Xeon)."]}